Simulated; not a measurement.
{"material": "Cmcm Ta₃N₅(001) on P-3m1 Pr₂O₃(0001)", "family": "junctions of semiconductors and insulators", "design": {"substrate": "Pr2O3", "film": "Ta3N5", "fit": 1}, "method": "One abrupt interface between two stoichiometric slabs in vacuum, at 0 K, with the film strained to the substrate. Indices are on the axes of each space group's standard setting. Each crystal was relaxed beforehand in r²SCAN+rVV10 in VASP. The learned potential PET-MAD ranked its faces and endings, and with D3 chose the arrangement, and but for magnetic metals and some other magnets set the film's thinning and inner displacements and each slab's far face, which DFT holds as they are. r²SCAN+rVV10 in our DFT code (PAW, 480 eV, dipole correction) relaxed up to 6 Å on each side of the interface, and the same atoms of each slab alone, for up to three pairs of endings. The values are those of the pair with the highest work of separation less the cost of its two cuts, which is the potential's less what the bare slabs gain in DFT. Band edges are those of the unstrained bulk crystals in HSE06, plus any spin–orbit shift from r²SCAN in VASP, lined up by the atoms' potentials in each slab's middle, and followed to the interface along any field there.", "check_against_measurements": {"summary": "The valence offsets were compared with published measurements on 103 pairs, whatever face was measured, and the conduction offsets on 40, many of them derived from measured gaps. They were 0.91 and 0.93 eV off (root mean square). Half of the valence offsets were within 0.38 eV, but 19 missed by over 1 eV, and the worst by 3.9 eV. Sorted afterwards, those with a face that is said to be made neutral by a partly filled plane, or with a warning of a field, did no better than predicting no change, and those with a gap of over 6 eV were about 1.2 eV off. The work and the dipole are unchecked. About a fifth of the library was added after this comparison: most of its magnets, ordered alloys and semimetals, every crystal of over 24 atoms, and those with Pr, Nd or a noble gas.", "properties": {"valence offset": {"bar": "missed, with a mean error in a change of 0.92 eV, against a bar of 0.35 and 1.76 for predicting no change", "least_change_taken_as_resolved": "0.95 eV"}, "conduction offset": {"bar": "missed, with a mean error in a change of 0.70 eV, against a bar of 0.35 and 1.42 for predicting no change", "least_change_taken_as_resolved": "0.95 eV"}}}, "known_limit": "Our DFT code often warns that a k-mesh, which is shifted off Γ, lacks the crystal's symmetry. For 107 bulk crystals with that warning, the HSE06 gaps were within 0.1 eV of VASP's. Its effect on the slabs is untested.", "warnings": ["The 4f electrons of Pr are held in the core, as for a trivalent atom, by pslibrary's PAW files with an added f projector that was set by agreement with VASP.", "In real Pr₂O₃, 4f levels can lie inside this gap, which may then be narrower by over 1 eV, with a higher valence edge, and neither code has them.", "Nothing tests how far the two crystals would react in time, or whether this interface could be grown. Other faces, endings or oxygen contents can give very different values."], "caution": "Some of these results are doubtful; see the notes after them.", "substrate": {"formula": "Pr2O3", "space_group": "P-3m1", "lattice_lengths_A": [3.882, 3.882, 6.031], "face": "(0001)", "cells_in_the_ending": 1, "outer_planes_before_relaxing": "O, Pr at 0.6 Å, O at 2.1 Å", "on_the_relaxed_bare_face": "each element's outermost atom lies at a depth of 0.0 Å for O and 0.6 Å for Pr", "hse06_gap_eV": 5.2, "r2scan_rvv10_gap_without_spin_orbit_coupling_eV": 4.14, "spin_orbit_coupling_included": true, "bare_ionisation_energy_eV": 6.63, "bare_electron_affinity_eV": 1.43}, "film": {"formula": "Ta3N5", "space_group": "Cmcm", "lattice_lengths_A": [3.874, 10.24, 10.272], "face": "(001)", "cells_in_the_ending": 1, "outer_planes_before_relaxing": "TaN, N at 0.6 Å, TaN at 2.0 Å", "on_the_relaxed_bare_face": "each element's outermost atom lies at a depth of 0.0 Å for N and 0.2 Å for Ta", "note": "The lattice lengths are the unstrained crystal's, and the bare levels the strained film's.", "hse06_gap_eV": 2.24, "r2scan_rvv10_gap_without_spin_orbit_coupling_eV": 1.58, "spin_orbit_coupling_included": true, "bare_ionisation_energy_eV": 5.32, "bare_electron_affinity_eV": 3.08}, "fit": "4 cells of Ta₃N₅(001) on 6 of Pr₂O₃(0001), with [100] along [11-20], in 78.3 Å² and 250 atoms; the film is strained by +0.2% and −1.5% in the plane and +0.5% along its normal", "values": {"valence_offset_eV": 1.19, "conduction_offset_eV": -1.77, "work_of_separation_J_per_m2": 2.18, "shortest_distance_across_A": 1.9, "interface_dipole_eV": -0.12, "alignment": "straddling (type I), with the lower conduction edge in Ta₃N₅ and the higher valence edge in Ta₃N₅"}, "standard_errors": {}, "definitions": {"valence_offset_eV": "The film's valence edge less the substrate's.", "conduction_offset_eV": "The film's conduction edge less the substrate's.", "work_of_separation_J_per_m2": "The energy to part the interface into two relaxed slabs, with the film still strained.", "shortest_distance_across_A": "The shortest distance between an atom of the substrate and one of the film.", "interface_dipole_eV": "How far joining raises the film's levels against the substrate's, from where a common vacuum level puts them."}, "search": ["the learned potential PET-MAD, with D3's dispersion, relaxed 32 placings, and has a work of separation of 2.18 J/m² for this one", "Pr₂O₃ ends, before relaxing and in one cell of its face, in O, Pr at 0.6 Å, O at 2.1 Å", "Ta₃N₅ ends, before relaxing and in one cell of its face, in TaN, N at 0.6 Å, TaN at 2.0 Å", "the potential has no spin, and was given La in place of Pr"], "other_endings": [], "bonding": "shortest distance across 1.90 Å (Ta–O, the film's atom first); contacts within 1.17 times their covalent radii and 0.7 Å of both atoms' shortest: Ta–O 5.1 per nm² at 1.90–1.92 Å, N–Pr 12.8 per nm² at 2.50–3.00 Å", "structure": {"cell_A": [[3.882, 0.0, 0.0], [0.0, 20.17, 0.0], [0.0, 0.0, 56.0]], "symbols": "O Pr O Pr O O Pr O Pr O O Pr O Pr O O Pr O Pr O O Pr O Pr O O Pr O Pr O O Pr O Pr O O Pr O Pr O O Pr O Pr O O Pr O Pr O O Pr O Pr O O Pr O Pr O O Pr O Pr O O Pr O Pr O O Pr O Pr O O Pr O Pr O O Pr O Pr O O Pr O Pr O Ta N N Ta N N N Ta Ta N N Ta N N N Ta Ta N N Ta N N N Ta Ta N N Ta N N N Ta Ta N N Ta N N N Ta Ta N N Ta N N N Ta Ta N N Ta N N N Ta Ta N N Ta N N N Ta Ta N N Ta N N N Ta Ta N N Ta N N N Ta Ta N N Ta N N N Ta Ta N N Ta N N N Ta Ta N N Ta N N N Ta Ta N N Ta N N N Ta Ta N N Ta N N N Ta Ta N N Ta N N N Ta Ta N N Ta N N N Ta Ta N N Ta N N N Ta Ta N N Ta N N N Ta Ta N N Ta N N N Ta", "substrate_atoms": 90, "positions_from_the_learned_potential_A": [[3.88, 2.24, 6.66], [1.94, 1.12, 7.32], [0.0, 0.01, 8.87], [3.88, 2.24, 10.38], [1.94, 1.12, 11.07], [0.0, 2.24, 12.86], [1.94, 1.12, 13.51], [0.0, 0.0, 14.99], [0.0, 2.24, 16.48], [1.94, 1.12, 17.13], [0.01, 2.25, 19.05], [1.98, 1.07, 19.64], [3.17, 19.67, 21.18], [3.02, 2.51, 22.96], [1.16, 1.51, 21.96], [1.94, 5.6, 6.66], [3.88, 4.48, 7.32], [1.94, 3.37, 8.87], [1.94, 5.6, 10.38], [0.0, 4.48, 11.07], [1.94, 5.6, 12.86], [3.88, 4.48, 13.51], [1.94, 3.36, 14.99], [1.94, 5.6, 16.48], [3.88, 4.48, 17.13], [2.19, 5.65, 18.94], [0.27, 4.51, 19.67], [2.71, 4.29, 21.41], [2.7, 6.03, 23.01], [1.0, 3.98, 23.5], [3.88, 8.96, 6.66], [1.94, 7.84, 7.32], [0.0, 6.73, 8.87], [3.88, 8.96, 10.38], [1.94, 7.84, 11.07], [0.0, 8.96, 12.86], [1.94, 7.84, 13.51], [0.0, 6.72, 14.99], [0.0, 8.96, 16.48], [1.94, 7.84, 17.13], [0.18, 8.96, 18.9], [2.1, 7.86, 19.58], [0.81, 6.98, 21.72], [0.8, 9.32, 22.62], [2.77, 8.38, 23.77], [1.94, 12.32, 6.66], [3.88, 11.2, 7.32], [1.94, 10.09, 8.87], [1.94, 12.32, 10.38], [0.0, 11.21, 11.07], [1.94, 12.33, 12.86], [3.88, 11.21, 13.51], [1.94, 10.09, 14.99], [1.94, 12.33, 16.48], [3.88, 11.21, 17.13], [1.93, 12.34, 19.05], [3.84, 11.16, 19.64], [2.66, 9.59, 21.18], [2.81, 12.6, 22.96], [0.79, 11.6, 21.96], [3.88, 15.69, 6.66], [1.94, 14.56, 7.32], [0.0, 13.45, 8.87], [3.88, 15.69, 10.38], [1.94, 14.57, 11.07], [0.0, 15.69, 12.86], [1.94, 14.57, 13.51], [0.0, 13.45, 14.99], [0.0, 15.69, 16.48], [1.94, 14.57, 17.13], [3.63, 15.73, 18.94], [1.67, 14.59, 19.67], [3.13, 14.37, 21.41], [3.14, 16.11, 23.0], [0.95, 14.06, 23.5], [1.94, 19.05, 6.66], [3.88, 17.92, 7.32], [1.94, 16.81, 8.87], [1.94, 19.05, 10.38], [0.0, 17.93, 11.07], [1.94, 19.05, 12.86], [3.88, 17.93, 13.51], [1.94, 16.81, 14.99], [1.94, 19.05, 16.48], [3.88, 17.93, 17.13], [1.76, 19.04, 18.9], [3.72, 17.95, 19.58], [1.14, 17.07, 21.71], [1.15, 19.4, 22.62], [3.06, 18.47, 23.77], [2.91, 18.78, 49.08], [0.97, 18.25, 49.34], [0.97, 15.5, 48.61], [0.97, 17.05, 47.49], [2.91, 17.77, 47.39], [0.97, 15.64, 45.99], [0.97, 18.28, 45.58], [2.91, 18.86, 45.38], [0.97, 16.53, 44.16], [2.91, 17.1, 44.02], [2.91, 19.75, 43.55], [2.92, 18.21, 42.2], [0.97, 17.57, 42.2], [2.91, 19.75, 40.85], [2.91, 17.1, 40.38], [0.97, 16.53, 40.24], [2.91, 18.87, 39.0], [0.97, 18.3, 38.86], [0.97, 15.65, 38.39], [0.97, 17.19, 37.04], [2.91, 17.83, 37.04], [0.97, 15.66, 35.69], [0.97, 18.3, 35.22], [2.91, 18.87, 35.08], [0.97, 16.53, 33.84], [2.91, 17.1, 33.69], [2.91, 19.75, 33.23], [2.92, 18.21, 31.88], [0.97, 17.57, 31.88], [2.91, 19.75, 30.53], [2.91, 17.1, 30.06], [0.97, 16.53, 29.91], [2.94, 18.85, 28.72], [1.0, 18.31, 28.66], [0.99, 15.62, 27.98], [1.04, 17.25, 26.72], [2.97, 17.75, 26.9], [1.01, 16.28, 25.02], [1.05, 19.1, 25.71], [3.0, 19.33, 25.47], [2.91, 8.7, 49.08], [0.97, 8.17, 49.34], [0.97, 5.41, 48.61], [0.97, 6.97, 47.49], [2.91, 7.69, 47.39], [0.97, 5.56, 45.99], [0.97, 8.19, 45.58], [2.91, 8.77, 45.38], [0.97, 6.45, 44.16], [2.91, 7.01, 44.02], [2.91, 9.66, 43.55], [2.92, 8.13, 42.2], [0.97, 7.48, 42.2], [2.91, 9.66, 40.85], [2.91, 7.01, 40.38], [0.97, 6.45, 40.24], [2.91, 8.78, 39.0], [0.97, 8.22, 38.86], [0.97, 5.57, 38.39], [0.97, 7.1, 37.04], [2.91, 7.75, 37.04], [0.97, 5.57, 35.69], [0.97, 8.22, 35.22], [2.91, 8.78, 35.08], [0.97, 6.45, 33.84], [2.91, 7.01, 33.69], [2.91, 9.66, 33.23], [2.92, 8.13, 31.88], [0.97, 7.48, 31.88], [2.91, 9.66, 30.53], [2.91, 7.01, 30.06], [0.97, 6.45, 29.91], [2.89, 8.77, 28.72], [0.94, 8.22, 28.66], [0.96, 5.53, 27.98], [0.91, 7.16, 26.72], [2.85, 7.67, 26.9], [0.93, 6.2, 25.02], [0.89, 9.01, 25.72], [2.82, 9.24, 25.47], [0.97, 3.66, 49.08], [2.91, 3.12, 49.34], [2.91, 0.37, 48.61], [2.91, 1.92, 47.49], [0.97, 2.65, 47.39], [2.92, 0.51, 45.99], [2.91, 3.15, 45.58], [0.97, 3.73, 45.38], [2.91, 1.4, 44.16], [0.97, 1.97, 44.02], [0.97, 4.62, 43.55], [0.97, 3.09, 42.2], [2.91, 2.44, 42.2], [0.97, 4.62, 40.85], [0.97, 1.97, 40.38], [2.91, 1.41, 40.24], [0.97, 3.74, 39.0], [2.91, 3.17, 38.86], [2.91, 0.53, 38.39], [2.91, 2.06, 37.04], [0.97, 2.7, 37.04], [2.92, 0.53, 35.69], [2.91, 3.18, 35.22], [0.97, 3.74, 35.08], [2.91, 1.4, 33.84], [0.97, 1.97, 33.69], [0.97, 4.62, 33.23], [0.97, 3.09, 31.88], [2.91, 2.44, 31.88], [0.97, 4.62, 30.53], [0.97, 1.97, 30.06], [2.91, 1.41, 29.91], [0.97, 3.71, 28.71], [2.91, 3.15, 28.6], [2.94, 0.49, 27.95], [2.91, 2.09, 26.64], [0.97, 2.69, 26.81], [2.95, 1.04, 24.98], [2.9, 3.85, 25.4], [0.94, 4.31, 25.36], [0.97, 13.74, 49.08], [2.91, 13.21, 49.34], [2.91, 10.46, 48.61], [2.91, 12.01, 47.49], [0.97, 12.73, 47.39], [2.92, 10.6, 45.99], [2.91, 13.24, 45.58], [0.97, 13.81, 45.38], [2.91, 11.49, 44.16], [0.97, 12.06, 44.02], [0.97, 14.7, 43.55], [0.97, 13.17, 42.2], [2.91, 12.52, 42.2], [0.97, 14.7, 40.85], [0.97, 12.06, 40.38], [2.91, 11.49, 40.24], [0.97, 13.83, 39.0], [2.91, 13.26, 38.86], [2.91, 10.61, 38.39], [2.91, 12.14, 37.04], [0.97, 12.79, 37.04], [2.92, 10.61, 35.69], [2.91, 13.26, 35.22], [0.97, 13.82, 35.08], [2.91, 11.49, 33.84], [0.97, 12.06, 33.69], [0.97, 14.7, 33.23], [0.97, 13.17, 31.88], [2.91, 12.52, 31.88], [0.97, 14.7, 30.53], [0.97, 12.06, 30.06], [2.91, 11.49, 29.91], [0.98, 13.8, 28.71], [2.92, 13.24, 28.6], [2.9, 10.58, 27.95], [2.92, 12.18, 26.64], [0.97, 12.78, 26.81], [2.88, 11.12, 24.98], [2.92, 13.93, 25.4], [1.0, 14.4, 25.36]], "relaxed_positions_A": [[3.88, 2.24, 6.66], [1.94, 1.12, 7.32], [0.0, 0.01, 8.87], [3.88, 2.24, 10.38], [1.94, 1.12, 11.07], [0.0, 2.24, 12.86], [1.94, 1.12, 13.51], [0.0, 0.0, 14.99], [0.0, 2.24, 16.48], [1.94, 1.12, 17.13], [0.02, 2.25, 19.04], [2.0, 1.06, 19.64], [3.17, 19.67, 21.13], [3.04, 2.53, 22.91], [1.16, 1.5, 21.95], [1.94, 5.6, 6.66], [3.88, 4.48, 7.32], [1.94, 3.37, 8.87], [1.94, 5.6, 10.38], [0.0, 4.48, 11.07], [1.94, 5.6, 12.86], [3.88, 4.48, 13.51], [1.94, 3.36, 14.99], [1.94, 5.6, 16.48], [3.88, 4.48, 17.13], [2.19, 5.65, 18.91], [0.26, 4.5, 19.62], [2.69, 4.28, 21.36], [2.67, 6.02, 22.94], [1.02, 4.01, 23.44], [3.88, 8.96, 6.66], [1.94, 7.84, 7.32], [0.0, 6.73, 8.87], [3.88, 8.96, 10.38], [1.94, 7.84, 11.07], [0.0, 8.96, 12.86], [1.94, 7.84, 13.51], [0.0, 6.72, 14.99], [0.0, 8.96, 16.48], [1.94, 7.84, 17.13], [0.16, 8.95, 18.87], [2.08, 7.86, 19.55], [0.8, 6.98, 21.65], [0.79, 9.3, 22.58], [2.76, 8.38, 23.7], [1.94, 12.32, 6.66], [3.88, 11.2, 7.32], [1.94, 10.09, 8.87], [1.94, 12.32, 10.38], [0.0, 11.21, 11.07], [1.94, 12.33, 12.86], [3.88, 11.21, 13.51], [1.94, 10.09, 14.99], [1.94, 12.33, 16.48], [3.88, 11.21, 17.13], [1.92, 12.33, 19.04], [3.83, 11.14, 19.64], [2.65, 9.59, 21.13], [2.78, 12.62, 22.91], [0.79, 11.58, 21.95], [3.88, 15.69, 6.66], [1.94, 14.56, 7.32], [0.0, 13.45, 8.87], [3.88, 15.69, 10.38], [1.94, 14.57, 11.07], [0.0, 15.69, 12.86], [1.94, 14.57, 13.51], [0.0, 13.45, 14.99], [0.0, 15.69, 16.48], [1.94, 14.57, 17.13], [3.63, 15.73, 18.91], [1.68, 14.59, 19.62], [3.14, 14.36, 21.35], [3.16, 16.11, 22.94], [0.93, 14.09, 23.44], [1.94, 19.05, 6.66], [3.88, 17.92, 7.32], [1.94, 16.81, 8.87], [1.94, 19.05, 10.38], [0.0, 17.93, 11.07], [1.94, 19.05, 12.86], [3.88, 17.93, 13.51], [1.94, 16.81, 14.99], [1.94, 19.05, 16.48], [3.88, 17.93, 17.13], [1.78, 19.03, 18.87], [3.75, 17.95, 19.55], [1.14, 17.06, 21.65], [1.15, 19.39, 22.58], [3.06, 18.46, 23.7], [2.91, 18.79, 49.0], [0.97, 18.26, 49.26], [0.97, 15.51, 48.54], [0.97, 17.06, 47.41], [2.91, 17.78, 47.31], [0.97, 15.65, 45.91], [0.97, 18.29, 45.5], [2.91, 18.86, 45.31], [0.97, 16.54, 44.09], [2.91, 17.1, 43.94], [2.91, 19.75, 43.47], [2.92, 18.22, 42.13], [0.97, 17.57, 42.12], [2.91, 19.75, 40.78], [2.91, 17.1, 40.31], [0.97, 16.54, 40.16], [2.91, 18.87, 38.92], [0.97, 18.31, 38.78], [0.97, 15.66, 38.31], [0.97, 17.19, 36.96], [2.91, 17.84, 36.96], [0.97, 15.66, 35.61], [0.97, 18.31, 35.15], [2.91, 18.87, 35.0], [0.97, 16.54, 33.76], [2.91, 17.1, 33.62], [2.91, 19.75, 33.15], [2.92, 18.22, 31.8], [0.97, 17.57, 31.8], [2.91, 19.75, 30.45], [2.91, 17.1, 29.98], [0.97, 16.54, 29.83], [2.94, 18.85, 28.65], [1.0, 18.31, 28.6], [0.99, 15.61, 27.87], [1.03, 17.26, 26.64], [2.97, 17.77, 26.85], [1.01, 16.29, 24.95], [1.06, 19.05, 25.56], [3.0, 19.34, 25.4], [2.91, 8.7, 49.0], [0.97, 8.17, 49.26], [0.97, 5.42, 48.54], [0.97, 6.97, 47.41], [2.91, 7.69, 47.31], [0.97, 5.56, 45.91], [0.97, 8.2, 45.5], [2.91, 8.78, 45.31], [0.97, 6.45, 44.09], [2.91, 7.02, 43.94], [2.91, 9.67, 43.47], [2.92, 8.13, 42.13], [0.97, 7.49, 42.12], [2.91, 9.67, 40.78], [2.91, 7.02, 40.31], [0.97, 6.45, 40.16], [2.91, 8.79, 38.92], [0.97, 8.22, 38.78], [0.97, 5.57, 38.31], [0.97, 7.11, 36.96], [2.91, 7.75, 36.96], [0.97, 5.58, 35.61], [0.97, 8.22, 35.15], [2.91, 8.79, 35.0], [0.97, 6.45, 33.76], [2.91, 7.02, 33.62], [2.91, 9.67, 33.15], [2.92, 8.13, 31.8], [0.97, 7.49, 31.8], [2.91, 9.67, 30.45], [2.91, 7.02, 29.98], [0.97, 6.45, 29.83], [2.89, 8.77, 28.65], [0.95, 8.22, 28.6], [0.96, 5.52, 27.87], [0.91, 7.17, 26.64], [2.86, 7.68, 26.85], [0.93, 6.21, 24.95], [0.89, 8.97, 25.56], [2.83, 9.25, 25.4], [0.97, 3.66, 49.0], [2.91, 3.13, 49.26], [2.91, 0.38, 48.54], [2.91, 1.93, 47.41], [0.97, 2.65, 47.31], [2.92, 0.52, 45.91], [2.91, 3.16, 45.5], [0.97, 3.73, 45.31], [2.91, 1.41, 44.09], [0.97, 1.98, 43.94], [0.97, 4.63, 43.47], [0.97, 3.09, 42.13], [2.91, 2.45, 42.12], [0.97, 4.62, 40.78], [0.97, 1.98, 40.31], [2.91, 1.41, 40.16], [0.97, 3.75, 38.92], [2.91, 3.18, 38.78], [2.91, 0.53, 38.31], [2.91, 2.07, 36.96], [0.97, 2.71, 36.96], [2.92, 0.53, 35.61], [2.91, 3.18, 35.15], [0.97, 3.75, 35.0], [2.91, 1.41, 33.76], [0.97, 1.98, 33.62], [0.97, 4.63, 33.15], [0.97, 3.09, 31.8], [2.91, 2.45, 31.8], [0.97, 4.62, 30.45], [0.97, 1.98, 29.98], [2.91, 1.41, 29.83], [0.97, 3.71, 28.63], [2.91, 3.15, 28.54], [2.94, 0.48, 27.84], [2.92, 2.1, 26.56], [0.98, 2.71, 26.75], [2.95, 1.03, 24.91], [2.91, 3.83, 25.29], [0.95, 4.33, 25.31], [0.97, 13.75, 49.0], [2.91, 13.21, 49.26], [2.91, 10.46, 48.54], [2.91, 12.01, 47.41], [0.97, 12.74, 47.31], [2.92, 10.61, 45.91], [2.91, 13.24, 45.5], [0.97, 13.82, 45.31], [2.91, 11.49, 44.09], [0.97, 12.06, 43.94], [0.97, 14.71, 43.47], [0.97, 13.18, 42.13], [2.91, 12.53, 42.12], [0.97, 14.71, 40.78], [0.97, 12.06, 40.31], [2.91, 11.5, 40.16], [0.97, 13.83, 38.92], [2.91, 13.26, 38.78], [2.91, 10.62, 38.31], [2.91, 12.15, 36.96], [0.97, 12.79, 36.96], [2.92, 10.62, 35.61], [2.91, 13.27, 35.15], [0.97, 13.83, 35.0], [2.91, 11.49, 33.76], [0.97, 12.06, 33.62], [0.97, 14.71, 33.15], [0.97, 13.18, 31.8], [2.91, 12.53, 31.8], [0.97, 14.71, 30.45], [0.97, 12.06, 29.98], [2.91, 11.5, 29.83], [0.97, 13.79, 28.63], [2.91, 13.23, 28.54], [2.89, 10.57, 27.84], [2.91, 12.18, 26.56], [0.97, 12.8, 26.75], [2.88, 11.12, 24.91], [2.91, 13.91, 25.29], [1.0, 14.41, 25.31]], "largest_force_eV_per_A": 0.044}, "notes_on_the_results": {"warnings": ["The joined cell has rearranged, moving an atom of O in Pr₂O₃ by 1.5 Å, and another search could end elsewhere."]}, "run_times": ["structure search with the learned potential PET-MAD and D3 (250 atoms): 877 s on 16 vCPUs (AMD EPYC).", "r²SCAN+rVV10 potentials and edges of a bulk crystal in our DFT code, 2 runs (5 to 16 atoms): 6 to 10 s each on 16 vCPUs (AMD EPYC, Intel Xeon).", "HSE06 band edges of a bulk crystal in our DFT code (5 atoms): 28 s on 16 vCPUs (Intel Xeon).", "HSE06 band edges of a bulk crystal in our DFT code (16 atoms): 13 s on 16 vCPUs (AMD EPYC).", "r²SCAN+rVV10 relaxation of a slab in our DFT code, 3 runs (90 to 250 atoms): 116 to 1,735 s each on 16 vCPUs (AMD EPYC, Intel Xeon).", "r²SCAN+rVV10 single point of a slab in our DFT code (250 atoms): 414 s on 60 vCPUs (Intel Xeon).", "r²SCAN+rVV10 single point of a slab in our DFT code, 2 runs (90 to 160 atoms): 47 to 154 s each on 16 vCPUs (AMD EPYC)."]}